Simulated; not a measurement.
{"property": "binding of a point defect to a dislocation", "host": "Pt", "host_structure": "fcc", "dislocation": "1/2⟨110⟩ 60° dislocation", "burgers_vector": "1/2⟨110⟩, 2.77 Å long", "line": "⟨110⟩", "glide_plane": "{111}", "defect": "In in place of Pt", "series": ["Substitutes for Pt, and its vacancy, at the 1/2⟨110⟩ 60° dislocation in Pt, by defect", "In in place of Pt at the dislocations of Pt, by dislocation", "Substitutional In at the 1/2⟨110⟩ 60° dislocation in fcc elements, by host"], "definition": "The defect's energy in the perfect crystal less that at its best place found at the core, each over the same cell without it, so that a positive value means attraction. The defect is defined by the atoms added and removed, and may take any shape.", "cell": "A periodic cell of 630 atoms, 8.3 Å long along the line, has two straight dislocations of opposite sign. Each lies 22 Å from the nearest other, and the cell was strained to cancel its mean normal stresses across the line, which leaves shear stresses of up to 0.9 GPa. Like dislocations repeat every 42 Å on a glide plane, which makes a split or spread core narrower than a lone one. One dislocation takes the defect.", "method": "Plane-wave PAW DFT in our DFT code, at 0 K, with no vibrations or spin–orbit coupling. Every run has a cutoff of 330 eV (the middle of its fade, and below the program's default for many elements), with our DFT code's larger frozen core for Pt, and Gaussian smearing of 0.25 eV. PBEsol relaxed the structures, at its own lattice. The values in r²SCAN and RPBE are single points on those, scaled to each one's own volume. Each supercell's energy follows our DFT code's search for lower electronic states, magnetic ones included. The reference is a perfect supercell of 243 atoms with the same length along the line. Forces are under 0.02 eV/Å, with the atoms over 11 Å across the line from the defect held, on a 1×1×2 k-mesh that is shifted by a quarter step. Half-shifted meshes of 2×2×8 and 3×3×8 in the two cells, run from the same moments with no new search, change PBEsol's binding by -0.03 eV, which is added to each method's value. They also decide between places within 0.08 eV.", "search": "At the core the learned potential PET-MAD made 37 relaxations, from unlike sites and from random leaps. DFT relaxed 5 structures: the lowest of those and some sites picked for their strain or bonding. The perfect crystal was searched likewise, with 1 in DFT.", "known_errors": "This kind of calculation narrowly missed its check against measurements. r²SCAN gave 9 of 13 bindings within a factor of 1.5 (median error 18%), while H in Al, N in Fe, O in Ta and Ag in Al were 36 to 70% too weak. Differences between like cases had 13 of 16 signs right, but a median error of 53%, where 50% was allowed. That covers only the hosts Al, Fe, Ni, Cu, Ag, Ta and W. In a test with embedded-atom potentials, this cell bound a vacancy 15% more strongly in Al and 26% more strongly in Cu than a cell over twice as wide. In 5 DFT repeats, a line at least half as long again changed the binding by 0.015 eV (3%) on average. In 11 random cases, a search twice as wide and from another seed changed none by over 0.03 eV (3%). On nine bindings in Al, Cu, Mo and W, eight of them in smaller cells, r²SCAN in VASP differed by 0.012 eV (2%) on average, and by at most 0.035 eV (9%). On 27 in Al, Nb and Ta it differed by 0.029 eV (4%) on average, and most for Fe, whose moments differed too: by 0.12 eV (14%) in Ta, and by 0.23 eV in Nb, where our DFT code found no binding. In 58 tests of r²SCAN, PBEsol and RPBE on small cells, these settings gave forces within 0.5% of those at 600 eV with the default cores.", "binding_energy_eV": {"PBEsol": 0.43, "r²SCAN": 0.39, "RPBE": 0.39}, "agreement": "All find attraction. They span 0.04 eV, or 10% of their mean size.", "by_place": {"about": "PBEsol's binding at each unlike place that it relaxed, on the relaxations' mesh, plus the finer meshes' change of the best place's binding. So the other rows can be 0.1 eV off.", "columns": ["x from the core's middle (Å)", "y", "the clean site's volume (% over the crystal's)", "nearest atoms", "binding (eV)"], "rows": [[1.0, 1.9, 7.7, "11 Pt at 2.70–3.12 Å", 0.43], [-4.2, 1.9, 5.8, "13 Pt at 2.70–3.27 Å", 0.32], [-7.7, -11.7, -0.2, "12 Pt at 2.76–2.83 Å", -0.02, "between the dislocations"], [2.5, -0.3, -0.4, "12 Pt at 2.63–3.28 Å", -0.16], [-2.1, -0.3, -1.8, "12 Pt at 2.63–3.19 Å", -0.23]]}, "structures_in_PBEsol": {"about": "Of the main states. Atoms are given in Å from the guest, with z along the line, and at the core y normal to {111}. The crystal's nearest neighbours are 2.77 Å apart. A Löwdin charge depends on its basis, and suits only a comparison of the two places.", "clean_core": {"atoms_unlike_the_crystal's_by_common_neighbour_analysis_in_2.77_ang_of_line": {"hcp": 4, "other": 3}}, "at_the_core": {"ang_from_the_core's_middle": 2.2, "side": "away from the extra half-plane (stretched)", "clean_site's_Voronoi_volume_percent_over_the_crystal's": 7.7, "nearest_atoms": "11 Pt at 2.70–3.12 Å", "ang_off_its_site": 0.05, "host_atoms_that_moved_over_0.3_bonds": 0, "Lowdin_charge_e": -0.62, "moment_added_to_the_cell_muB": 0.0, "atoms": ["In 0.00 0.00 0.00", "Pt -0.69 -2.30 1.25", "Pt -1.04 2.17 -1.25", "Pt -0.10 0.00 -2.77", "Pt 1.65 2.16 0.59", "Pt -0.06 0.00 2.79", "Pt 2.75 0.03 -0.67", "Pt -1.01 2.17 1.53", "Pt 1.60 -2.33 -0.26", "Pt -0.68 -2.33 -1.54", "Pt -2.76 -0.02 1.36", "Pt -2.78 -0.01 -1.43", "Pt 2.69 0.04 2.10", "Pt 1.59 2.13 -2.19", "Pt -2.93 -2.34 -0.09", "Pt 1.58 -2.31 2.52", "Pt 1.57 -2.31 -3.02"]}, "in_the_perfect_crystal": {"nearest_atoms": "12 Pt at 2.77–2.79 Å", "ang_off_its_site": 0.0, "host_atoms_that_moved_over_0.3_bonds": 0, "Lowdin_charge_e": -0.66, "moment_added_to_the_cell_muB": 0.0, "atoms": ["In 0.00 0.00 0.00", "Pt 0.00 0.00 2.77", "Pt 0.00 0.00 -2.77", "Pt -1.61 -2.27 0.00", "Pt 1.61 2.27 0.00", "Pt 0.81 -2.28 -1.39", "Pt -0.81 2.28 1.39", "Pt 2.42 0.00 -1.39", "Pt -2.42 0.00 1.39", "Pt 2.42 0.00 1.39", "Pt -2.42 0.00 -1.39", "Pt 0.81 -2.28 1.39", "Pt -0.81 2.28 -1.39", "Pt 1.60 2.26 -2.77", "Pt -1.60 -2.26 2.77", "Pt -1.60 -2.26 -2.77", "Pt 1.60 2.26 2.77", "Pt -3.20 2.26 0.00", "Pt 3.20 -2.26 0.00"]}}, "run_times": ["PBEsol relaxation of the host alone in the dipole's cell, with a search for lower electronic states, in our DFT code (630 atoms): 167 s on one H200.", "a search of a defect's sites and shapes, with the learned potential PET-MAD, 2 runs (243 to 630 atoms): 127 to 183 s each on 16 vCPUs (AMD EPYC).", "PBEsol relaxation of the defect in the dipole's cell, with a search for lower electronic states, in our DFT code, 5 runs (630 atoms): 157 to 216 s each on one H100.", "PBEsol single point of the host alone in the dipole's cell, on a finer mesh, in our DFT code (630 atoms): 90 s on one H200.", "PBEsol single point of the defect in the dipole's cell, on a finer mesh, in our DFT code (630 atoms): 122 s on one H100.", "r²SCAN single point of the defect in the dipole's cell, with a search for lower electronic states, in our DFT code (630 atoms): 267 s on one H100.", "r²SCAN single point of the host alone in the dipole's cell, with a search for lower electronic states, in our DFT code (630 atoms): 267 s on one H100.", "RPBE single point of the defect in the dipole's cell, with a search for lower electronic states, in our DFT code (630 atoms): 156 s on one H100.", "RPBE single point of the host alone in the dipole's cell, with a search for lower electronic states, in our DFT code (630 atoms): 136 s on one H100.", "PBEsol relaxation of the host alone in the perfect supercell, with a search for lower electronic states, in our DFT code (243 atoms): 576 s on 16 vCPUs (AMD EPYC).", "PBEsol relaxation of the defect in the perfect supercell, with a search for lower electronic states, in our DFT code (243 atoms): 33 s on one H100.", "PBEsol single point of the host alone in the perfect supercell, on a finer mesh, in our DFT code (243 atoms): 25 s on one H200.", "PBEsol single point of the defect in the perfect supercell, on a finer mesh, in our DFT code (243 atoms): 26 s on one H100.", "r²SCAN single point of the defect in the perfect supercell, with a search for lower electronic states, in our DFT code (243 atoms): 41 s on one H100.", "r²SCAN single point of the host alone in the perfect supercell, with a search for lower electronic states, in our DFT code (243 atoms): 1,167 s on 16 vCPUs (AMD EPYC).", "RPBE single point of the defect in the perfect supercell, with a search for lower electronic states, in our DFT code (243 atoms): 25 s on one H100.", "RPBE single point of the host alone in the perfect supercell, with a search for lower electronic states, in our DFT code (243 atoms): 668 s on 16 vCPUs (AMD EPYC)."]}